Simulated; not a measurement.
{"property": "how strain changes a point defect's energies", "host": "diamond", "formula": "C", "defect": "N on a site of C paired with O on a site of C", "symbol": "N_C–O_C", "method": "Plane-wave PAW DFT, in a supercell of 256 sites with one k-point away from Γ, Gaussian smearing of 0.01 eV and no symmetry, at 0 K and without vibrations, dispersion or spin–orbit coupling. Each charge starts from its own lowest site, structure and spin, which a search of many sites, rebonded shapes and random moves had found in r²SCAN and HSE06, without strain and with an older build. HSE06 relaxed the atoms to 0.005 eV/Å without strain, and to 0.01 at each strain of the series. DD-r²SCAN and r²SCAN each moved the atoms again, without strain. Each method has its own lattice and elastic constants, and its cutoff's middle is 510 eV in HSE06, 570 eV in DD-r²SCAN and 570 eV in r²SCAN. DD-r²SCAN is a dielectric-dependent global hybrid on r²SCAN, whose 17.3% of exact exchange is the inverse of r²SCAN's optical permittivity. G₀W₀ gives only the slope of the host's gap, on r²SCAN's orbitals and lattice and among 6×6×6 k-points. Each relaxed cell was searched for lower electronic states, with an open shell's net spin held. A strained one starts from the unstrained structure and magnetic order, so another form may come lower under strain. Dipoles come from the stress less the perfect supercell's, averaged over the defect's own symmetry. Charged formation energies have Kumagai and Oba's correction, with r²SCAN's static permittivity and its slope in the strain. Their dipoles take the band edge's own slope, in place of the program's estimated offset.", "known_error": "Against measurements, and as a share of their mean size, HSE06 missed the volumes of 12 dopants in Si, Ge, GaAs and diamond by 20% on average, the pressure shifts of 16 levels in Si, Ge, GaAs and InP by 19%, and the traceless dipoles of 6 defects in Si and diamond by 26%, with every clear sign right. Most of those levels' shifts are largely the band's own. No other host was checked, and so no oxide or nitride.", "definitions": "Strain and stress are positive in tension. The conventional cell's a lies along x and its b in the plane of x and y, and tensors are listed as xx, yy, zz, yz, xz and xy. The elastic dipole is minus the formation energy's slope in the strain, with the atoms' chemical potentials fixed. The relaxation volume is that energy's slope in the pressure, where 1 Å³ is 6.24 meV/GPa. It's the crystal's change of volume at a fixed number of sites. An atom's listed neighbours are only its nearest, and may leave out bonds that are over about a tenth longer. A charged defect's values depend on where its electrons go, and have the Fermi level tied to the valence band's top unless they name the conduction band. Where a strain splits either edge, dipoles and slopes take its mean, while the series takes the highest valence state and the lowest conduction one. Under biaxial strain the crystal is a film on the named plane with a free face, and under uniaxial stress a bar along the named direction with free sides, both by linear elasticity. Slopes are for the printed orientation under each equivalent plane or direction. The series takes at each sign the one that lowers the energy most, as if the defect could turn. Each charge is oriented and turned by itself, so the difference of two charges' printed slopes needn't be a level's.", "notes": [], "host_crystal": {"space_group": "Fd-3m", "a_b_c_Å": {"HSE06": [3.546, 3.546, 3.546], "DD-r²SCAN": [3.546, 3.546, 3.546], "r²SCAN": [3.56, 3.56, 3.56]}, "volume_per_atom_Å3": {"HSE06": 5.57, "DD-r²SCAN": 5.57, "r²SCAN": 5.64}, "bulk_modulus_GPa": {"HSE06": 470, "DD-r²SCAN": 471, "r²SCAN": 451}, "elastic_constants_in_HSE06_GPa": {"C11": 1138, "C12": 137, "C44": 609}, "band_gap_eV": {"HSE06": 5.33, "DD-r²SCAN": 5.62, "r²SCAN": 4.36}, "gap_under_pressure_meV_per_GPa": {"HSE06": 5.3, "DD-r²SCAN": 5.5, "r²SCAN": 5.2, "G₀W₀": 6.2}, "dipole_to_add_per_unit_charge_for_the_conduction_band_in_HSE06_eV": [2.5, 2.5, 2.5, 0.0, 0.0, 0.0]}, "states": [{"charge": 1, "net_spin_μB": 0, "structure_in_HSE06": {"point_group_within_0.04_Å": "3m", "in_words": "One O has 3 C at 1.50 Å, and lies 0.35 Å from a site of C, which in the perfect crystal has 4 neighbours at a mean 1.53 Å. One N has 3 C at 1.45 Å, and lies 0.28 Å from a site of C, which in the perfect crystal has 4 neighbours at a mean 1.53 Å.", "nearest_atoms_Å": ["O 0.62 0.62 0.62", "N -0.62 -0.62 -0.62", "C -1.38 -1.38 0.36", "C 0.36 -1.38 -1.38", "C -1.38 0.36 -1.38", "C 1.37 1.37 -0.44", "C -0.44 1.37 1.37", "C 1.37 -0.44 1.37"]}, "Bader_charges_and_volumes_in_HSE06": "O -1.04 e and 7.1 Å³; N -1.11 e and 7.5 Å³", "elastic_dipole_eV": {"HSE06": [5.4, 5.4, 5.4, 11.2, 11.2, 11.2], "DD-r²SCAN": [5.5, 5.5, 5.5, 11.2, 11.2, 11.2], "r²SCAN": [5.8, 5.8, 5.8, 10.8, 10.8, 10.8]}, "relaxation_volume_Å3": {"HSE06": 1.8, "DD-r²SCAN": 1.9, "r²SCAN": 2.1}, "relaxation_volume_with_the_Fermi_level_at_the_conduction_band_Å3": {"HSE06": 2.7, "DD-r²SCAN": 2.7, "r²SCAN": 2.9}, "slopes_of_the_formation_energy": {"meV_per_%_of_biaxial_strain": {"(0 0 1), (0 1 0), (1 0 0)": {"HSE06": -94, "DD-r²SCAN": -97, "r²SCAN": -104}}, "meV_per_%_of_strain_under_uniaxial_stress": {"[1 1 0], [0 1 1], [1 0 1]": {"HSE06": -159, "DD-r²SCAN": -161, "r²SCAN": -161}, "[1 -1 0], [1 0 -1], [0 1 -1]": {"HSE06": 66, "DD-r²SCAN": 65, "r²SCAN": 58}}}}, {"charge": 0, "net_spin_μB": 1, "structure_in_HSE06": {"point_group_within_0.04_Å": "m", "in_words": "One O has 2 C at 1.39 Å, and lies 0.40 Å from a site of C, which in the perfect crystal has 4 neighbours at a mean 1.53 Å. One N has 3 C at 1.44 to 1.45 Å, and lies 0.30 Å from a site of C, which in the perfect crystal has 4 neighbours at a mean 1.53 Å. The largest moments, in μB, are 0.51 on C and 0.11 on O.", "nearest_atoms_Å": ["O 0.73 0.55 0.55", "N -0.73 -0.55 -0.55", "C 1.35 1.38 -0.37", "C 1.35 -0.37 1.38", "C -1.46 0.44 -1.29", "C -1.46 -1.29 0.44", "C 0.28 -1.29 -1.29", "C -0.71 1.54 1.54"]}, "Bader_charges_and_volumes_in_HSE06": "O -1.16 e and 7.4 Å³; N -1.10 e and 7.4 Å³", "elastic_dipole_eV": {"HSE06": [21.7, 5.3, 5.3, 13.1, 4.1, 4.1], "DD-r²SCAN": [22.2, 5.1, 5.1, 13.2, 4.1, 4.1], "r²SCAN": [21.8, 5.2, 5.2, 12.9, 4.0, 4.0]}, "relaxation_volume_Å3": {"HSE06": 3.7, "DD-r²SCAN": 3.7, "r²SCAN": 3.8}, "slopes_of_the_formation_energy": {"meV_per_%_of_biaxial_strain": {"(0 0 1), (0 1 0)": {"HSE06": -257, "DD-r²SCAN": -262, "r²SCAN": -258}, "(1 0 0)": {"HSE06": -53, "DD-r²SCAN": -54, "r²SCAN": -56}}, "meV_per_%_of_strain_under_uniaxial_stress": {"[1 1 0], [1 0 1]": {"HSE06": -168, "DD-r²SCAN": -171, "r²SCAN": -167}, "[1 -1 0], [1 0 -1]": {"HSE06": -86, "DD-r²SCAN": -89, "r²SCAN": -87}, "[0 1 1]": {"HSE06": -159, "DD-r²SCAN": -160, "r²SCAN": -158}, "[0 1 -1]": {"HSE06": 106, "DD-r²SCAN": 107, "r²SCAN": 103}}}}, {"charge": -1, "net_spin_μB": 0, "structure_in_HSE06": {"point_group_within_0.04_Å": "m", "in_words": "One O has 2 C at 1.36 Å, and lies 0.47 Å from a site of C, which in the perfect crystal has 4 neighbours at a mean 1.53 Å. One N has 3 C at 1.43 to 1.45 Å, and lies 0.32 Å from a site of C, which in the perfect crystal has 4 neighbours at a mean 1.53 Å.", "nearest_atoms_Å": ["O -0.78 0.51 -0.51", "N 0.78 -0.51 0.51", "C -1.34 -0.32 -1.42", "C -1.34 1.42 0.32", "C 1.49 -1.23 -0.50", "C 1.49 0.50 1.23", "C -0.26 -1.23 1.23"]}, "Bader_charges_and_volumes_in_HSE06": "O -1.23 e and 7.4 Å³; N -1.10 e and 7.3 Å³", "elastic_dipole_eV": {"HSE06": [27.1, 5.6, 5.6, -13.8, 0.5, -0.5], "DD-r²SCAN": [27.8, 5.4, 5.4, -14.0, 0.4, -0.4], "r²SCAN": [27.3, 5.4, 5.4, -13.5, 0.4, -0.4]}, "relaxation_volume_Å3": {"HSE06": 4.3, "DD-r²SCAN": 4.4, "r²SCAN": 4.5}, "relaxation_volume_with_the_Fermi_level_at_the_conduction_band_Å3": {"HSE06": 3.5, "DD-r²SCAN": 3.5, "r²SCAN": 3.7}, "slopes_of_the_formation_energy": {"meV_per_%_of_biaxial_strain": {"(0 0 1), (0 1 0)": {"HSE06": -313, "DD-r²SCAN": -320, "r²SCAN": -315}, "(1 0 0)": {"HSE06": -46, "DD-r²SCAN": -47, "r²SCAN": -48}}, "meV_per_%_of_strain_under_uniaxial_stress": {"[1 1 0], [1 0 -1]": {"HSE06": -150, "DD-r²SCAN": -154, "r²SCAN": -151}, "[1 -1 0], [1 0 1]": {"HSE06": -160, "DD-r²SCAN": -163, "r²SCAN": -160}, "[0 1 1]": {"HSE06": 117, "DD-r²SCAN": 118, "r²SCAN": 113}, "[0 1 -1]": {"HSE06": -162, "DD-r²SCAN": -164, "r²SCAN": -161}}}}], "levels": [{"transition": "(+1/0)", "above_the_valence_band_eV": {"HSE06": 2.47, "DD-r²SCAN": 2.44, "r²SCAN": 1.79}, "growth_of_its_distance_from_the_valence_band_meV_per_GPa": {"HSE06": 11, "DD-r²SCAN": 11, "r²SCAN": 11}, "growth_of_its_distance_from_the_conduction_band_meV_per_GPa": {"HSE06": -6, "DD-r²SCAN": -6, "r²SCAN": -6}}, {"transition": "(0/-1)", "above_the_valence_band_eV": {"HSE06": 4.33, "DD-r²SCAN": 4.55, "r²SCAN": 3.77}, "growth_of_its_distance_from_the_valence_band_meV_per_GPa": {"HSE06": 4, "DD-r²SCAN": 4, "r²SCAN": 4}, "growth_of_its_distance_from_the_conduction_band_meV_per_GPa": {"HSE06": 1, "DD-r²SCAN": 1, "r²SCAN": 1}}], "agreement_of_the_methods": "Each of the defect's volumes and slopes has 3 methods. Of the 23 that aren't close to zero, they agree on every sign, and their range is a median 4% of the largest size. They agree on the order of the charges' volumes.", "series_in_HSE06": {"hydrostatic_pressure": {"volume_change_%": [-1.5, 0.0, 1.5], "pressure_GPa": [7.27, 0.0, -6.85], "band_gap_eV": [5.366, 5.328, 5.291], "charge_+1": {"change_in_formation_energy_meV": [82, 0, -81], "the_same_at_the_conduction_band_meV": [119, 0, -118], "mean_distance_from_O_to_its_3_nearest_C_Å": [1.489, 1.498, 1.507], "mean_distance_from_N_to_its_3_nearest_C_Å": [1.444, 1.45, 1.456]}, "charge_0": {"change_in_formation_energy_meV": [162, 0, -161], "mean_distance_from_O_to_its_2_nearest_C_Å": [1.381, 1.386, 1.39], "mean_distance_from_N_to_its_3_nearest_C_Å": [1.437, 1.443, 1.449]}, "charge_-1": {"change_in_formation_energy_meV": [192, 0, -190], "mean_distance_from_O_to_its_2_nearest_C_Å": [1.351, 1.356, 1.361], "mean_distance_from_N_to_its_3_nearest_C_Å": [1.432, 1.438, 1.444]}, "(+1/0)_above_the_valence_band_eV": [2.552, 2.472, 2.392], "(0/-1)_above_the_valence_band_eV": [4.364, 4.334, 4.304]}, "biaxial_strain_on_(0 0 1)_unless_another_is_named": {"strain_%": [-2.0, -1.0, 0.0, 1.0, 2.0], "stress_GPa": [-26.73, -12.88, 0.0, 11.97, 23.08], "volume_change_per_unit_strain": 1.76, "band_gap_eV": [5.069, 5.2, 5.328, 4.952, 4.591], "rise_of_the_valence_top_beyond_its_mean_slope_meV": [146, 69, 0, 130, 254], "what_spin–orbit_coupling_would_add_to_that_rise_meV": [0, 0, 0, -5, -5], "charge_+1": {"change_in_formation_energy_meV": [306, 157, 0, 27, 35], "the_same_at_the_conduction_band_meV": [47, 29, 0, -349, -702], "mean_distance_from_O_to_its_3_nearest_C_Å": [1.478, 1.488, 1.498, 1.508, 1.519], "mean_distance_from_N_to_its_3_nearest_C_Å": [1.435, 1.443, 1.45, 1.457, 1.465]}, "charge_0": {"plane": ["(1 0 0)", "(1 0 0)", null, "(0 0 1)", "(0 0 1)"], "change_in_formation_energy_meV": [73, 45, 0, -264, -540], "mean_distance_from_O_to_its_2_nearest_C_Å": [1.367, 1.376, 1.386, 1.389, 1.393], "mean_distance_from_N_to_its_3_nearest_C_Å": [1.43, 1.436, 1.443, 1.45, 1.458]}, "charge_-1": {"plane": ["(1 0 0)", "(1 0 0)", null, "(0 0 1)", "(0 0 1)"], "change_in_formation_energy_meV": [-91, -33, 0, -450, -910], "mean_distance_from_O_to_its_2_nearest_C_Å": [1.34, 1.348, 1.356, 1.36, 1.365], "mean_distance_from_N_to_its_3_nearest_C_Å": [1.426, 1.432, 1.438, 1.446, 1.454]}, "(+1/0)_above_the_valence_band_eV": [2.238, 2.359, 2.472, 2.181, 1.897], "(0/-1)_above_the_valence_band_eV": [4.17, 4.256, 4.334, 4.147, 3.964]}, "uniaxial_stress_along_[1 1 0]_unless_another_is_named": {"strain_%": [-1.0, 0.0, 1.0], "stress_GPa": [-12.67, 0.0, 11.93], "volume_change_per_unit_strain": 0.87, "band_gap_eV": [5.247, 5.328, 5.13], "rise_of_the_valence_top_beyond_its_mean_slope_meV": [52, 0, 63], "what_spin–orbit_coupling_would_add_to_that_rise_meV": [-4, 0, -4], "charge_+1": {"direction": ["[1 -1 0]", null, "[1 1 0]"], "change_in_formation_energy_meV": [-17, 0, -102], "the_same_at_the_conduction_band_meV": [-98, 0, -300], "mean_distance_from_O_to_its_3_nearest_C_Å": [1.49, 1.498, 1.5], "mean_distance_from_N_to_its_3_nearest_C_Å": [1.445, 1.45, 1.452]}, "charge_0": {"direction": ["[0 1 -1]", null, "[1 1 0]"], "change_in_formation_energy_meV": [-108, 0, -173], "mean_distance_from_O_to_its_2_nearest_C_Å": [1.378, 1.386, 1.388], "mean_distance_from_N_to_its_3_nearest_C_Å": [1.438, 1.443, 1.445]}, "charge_-1": {"direction": ["[0 1 1]", null, "[0 1 -1]"], "change_in_formation_energy_meV": [-172, 0, -234], "mean_distance_from_O_to_its_2_nearest_C_Å": [1.349, 1.356, 1.358], "mean_distance_from_N_to_its_3_nearest_C_Å": [1.433, 1.438, 1.439]}, "(+1/0)_above_the_valence_band_eV": [2.38, 2.472, 2.4], "(0/-1)_above_the_valence_band_eV": [4.27, 4.334, 4.273]}}, "run_times": ["HSE06 relaxation and search for lower states of the perfect supercell, in the DFT code (256 atoms): 982 s on 8 vCPUs (AMD EPYC).", "HSE06 relaxation and search for lower states, in the DFT code, 3 runs (256 atoms): 23 to 25 s each on one H200.", "HSE06 relaxations and searches for lower states under strain of the perfect supercell, in the DFT code, 5 runs (256 atoms): 34 to 77 s each on one H200.", "HSE06 relaxations and searches for lower states under strain, in the DFT code, 3 runs (256 atoms): 148 to 160 s each on one H200.", "HSE06 relaxations and searches for lower states under strain of the perfect supercell, in the DFT code, 2 runs (256 atoms): 41 to 68 s each on one H100.", "DD-r²SCAN relaxation and search for lower states of the perfect supercell, in the DFT code (256 atoms): 31 s on one H200.", "DD-r²SCAN relaxation and search for lower states, in the DFT code, 3 runs (256 atoms): 31 to 33 s each on one H200.", "r²SCAN relaxation and search for lower states of the perfect supercell, in the DFT code (256 atoms): 198 s on 8 vCPUs (AMD EPYC).", "r²SCAN relaxation and search for lower states, in the DFT code, 3 runs (256 atoms): 129 to 193 s each on 8 vCPUs (AMD EPYC, Intel Xeon)."]}